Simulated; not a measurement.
{"property": "how strain changes a point defect's energies", "host": "wurtzite GaN", "formula": "GaN", "defect": "P on a site of N paired with a vacancy of N", "symbol": "P_N–v_N", "method": "Plane-wave PAW DFT, in a supercell of 300 sites with one k-point at Γ, Gaussian smearing of 0.01 eV and no symmetry, at 0 K and without vibrations, dispersion or spin–orbit coupling. Each charge starts from its own lowest site, structure and spin, which a search of many sites, rebonded shapes and random moves had found in r²SCAN and HSE06, without strain and with an older build. HSE06 relaxed the atoms to 0.005 eV/Å without strain, and to 0.01 at each strain of the series. DD-r²SCAN and r²SCAN each moved the atoms again, without strain. Each method has its own lattice and elastic constants, and its cutoff's middle is 510 eV in HSE06, 570 eV in DD-r²SCAN and 570 eV in r²SCAN. DD-r²SCAN is a dielectric-dependent global hybrid on r²SCAN, whose 18.4% of exact exchange is the inverse of r²SCAN's optical permittivity. G₀W₀ gives only the slope of the host's gap, on r²SCAN's orbitals and lattice and among 6×6×2 k-points, and warned that its gap or screening isn't converged. Each relaxed cell was searched for lower electronic states, with an open shell's net spin held. A strained one starts from the unstrained structure and magnetic order, so another form may come lower under strain. Dipoles come from the stress less the perfect supercell's, averaged over the defect's own symmetry. Charged formation energies have Kumagai and Oba's correction, with r²SCAN's static permittivity and its slope in the strain. Their dipoles take the band edge's own slope, in place of the program's estimated offset.", "known_error": "Against measurements, and as a share of their mean size, HSE06 missed the volumes of 12 dopants in Si, Ge, GaAs and diamond by 20% on average, the pressure shifts of 16 levels in Si, Ge, GaAs and InP by 19%, and the traceless dipoles of 6 defects in Si and diamond by 26%, with every clear sign right. Most of those levels' shifts are largely the band's own. No other host was checked, and so no oxide or nitride.", "definitions": "Strain and stress are positive in tension. The conventional cell's a lies along x and its b in the plane of x and y, and tensors are listed as xx, yy, zz, yz, xz and xy. The elastic dipole is minus the formation energy's slope in the strain, with the atoms' chemical potentials fixed. The relaxation volume is that energy's slope in the pressure, where 1 Å³ is 6.24 meV/GPa. It's the crystal's change of volume at a fixed number of sites. An atom's listed neighbours are only its nearest, and may leave out bonds that are over about a tenth longer. So these volumes and the series leave out the new site that a vacancy's atom may take elsewhere, which its formation volume and enthalpy would include. A charged defect's values depend on where its electrons go, and have the Fermi level tied to the valence band's top unless they name the conduction band. Where a strain splits either edge, dipoles and slopes take its mean, while the series takes the highest valence state and the lowest conduction one. Under biaxial strain the crystal is a film on the named plane with a free face, and under uniaxial stress a bar along the named direction with free sides, both by linear elasticity. Slopes are for the printed orientation under each equivalent plane or direction. The series takes at each sign the one that lowers the energy most, as if the defect could turn. Each charge is oriented and turned by itself, so the difference of two charges' printed slopes needn't be a level's. The values hold only for the printed form and its copies under the host's symmetry. Any form on an unlike site or along an unlike bond (basal instead of along c, or the reverse) wasn't strained, though it can lie close in energy and have slopes of the other sign.", "notes": ["By the search it can also take the charge +3, at which it wasn't strained."], "host_crystal": {"space_group": "P6_3mc", "a_b_c_Å": {"HSE06": [3.185, 3.185, 5.178], "DD-r²SCAN": [3.171, 3.171, 5.157], "r²SCAN": [3.184, 3.184, 5.184]}, "volume_per_atom_Å3": {"HSE06": 11.37, "DD-r²SCAN": 11.23, "r²SCAN": 11.38}, "bulk_modulus_GPa": {"HSE06": 199, "DD-r²SCAN": 209, "r²SCAN": 196}, "elastic_constants_in_HSE06_GPa": {"C11": 368, "C12": 134, "C13": 96, "C33": 402, "C44": 101, "C66": 117}, "band_gap_eV": {"HSE06": 3.22, "DD-r²SCAN": 3.81, "r²SCAN": 2.37}, "gap_under_pressure_meV_per_GPa": {"HSE06": 38.6, "DD-r²SCAN": 37.6, "r²SCAN": 35.7, "G₀W₀": 46.2}, "dipole_to_add_per_unit_charge_for_the_conduction_band_in_HSE06_eV": [5.9, 5.9, 11.2, 0.0, 0.0, 0.0]}, "states": [{"charge": 1, "net_spin_μB": 0, "structure_in_HSE06": {"point_group_within_0.1_Å": "1", "in_words": "One P has 4 Ga at 2.21 to 2.24 Å, and lies on a site of N, which in the perfect crystal has 4 neighbours at a mean 1.95 Å. A site of N, which in the perfect crystal has 4 neighbours at a mean 1.95 Å, is empty, with 1 Ga at 1.75 Å, 1 Ga at 1.93 Å and 2 Ga at 2.08 to 2.15 Å from its middle. The host's other largest moves are Ga by 0.38 Å.", "nearest_atoms_Å": ["P -1.54 0.01 -0.01", "Ga 0.30 1.01 0.72", "Ga 3.10 0.93 0.66", "Ga 1.53 -1.97 0.70", "Ga 1.53 0.02 -2.15", "Ga -1.66 -2.07 0.73", "Ga -1.66 -0.01 -2.22", "Ga -3.39 1.02 0.72"]}, "Bader_charges_and_volumes_in_HSE06": "P -1.12 e and 21.0 Å³; the perfect host's Ga +1.69 e and 9.1 Å³; the perfect host's N -1.69 e and 13.7 Å³", "elastic_dipole_eV": {"HSE06": [13.3, 18.5, 17.9, -0.6, 0.8, 1.1], "DD-r²SCAN": [13.6, 19.0, 18.5, -0.6, 0.9, 1.1], "r²SCAN": [13.0, 18.3, 17.7, -0.6, 0.8, 1.1]}, "relaxation_volume_Å3": {"HSE06": 13.3, "DD-r²SCAN": 13.1, "r²SCAN": 13.3}, "relaxation_volume_with_the_Fermi_level_at_the_conduction_band_Å3": {"HSE06": 19.5, "DD-r²SCAN": 19.1, "r²SCAN": 19.0}, "slopes_of_the_formation_energy": {"meV_per_%_of_biaxial_strain": {"(0 0 1)": {"HSE06": -231, "DD-r²SCAN": -236, "r²SCAN": -230}}, "meV_per_%_of_strain_under_uniaxial_stress": {"[1 0 0]": {"HSE06": -44, "DD-r²SCAN": -44, "r²SCAN": -43}, "[1 1 0]": {"HSE06": -108, "DD-r²SCAN": -110, "r²SCAN": -107}, "[0 1 0]": {"HSE06": -83, "DD-r²SCAN": -85, "r²SCAN": -83}}}}, {"charge": 0, "net_spin_μB": 1, "structure_in_HSE06": {"point_group_within_0.04_Å": "m", "in_words": "One P has 4 Ga at 2.21 to 2.26 Å, and lies 0.20 Å from a site of N, which in the perfect crystal has 4 neighbours at a mean 1.95 Å. A site of N, which in the perfect crystal has 4 neighbours at a mean 1.95 Å, is empty, with 1 Ga at 1.75 Å and 3 Ga at 1.92 to 1.94 Å from its middle. The host's other largest moves are Ga by 0.50 Å. The largest moments, in μB, are 0.15 on Ga, 0.15 on Ga, 0.13 on Ga and 0.11 on Ga.", "nearest_atoms_Å": ["P 0.00 0.88 1.21", "Ga 0.00 0.87 -1.06", "Ga -1.49 -1.87 -0.52", "Ga 1.49 -1.87 -0.52", "Ga 0.00 -0.77 -3.14", "Ga 0.00 -1.13 2.13", "Ga 1.76 1.96 2.06", "Ga -1.76 1.96 2.06"]}, "Bader_charges_and_volumes_in_HSE06": "P -1.13 e and 21.1 Å³", "elastic_dipole_eV": {"HSE06": [10.0, 17.9, 17.0, -6.0, 0.0, 0.0], "DD-r²SCAN": [10.1, 18.4, 17.4, -6.2, 0.0, 0.0], "r²SCAN": [9.7, 17.3, 16.5, -5.9, 0.0, 0.0]}, "relaxation_volume_Å3": {"HSE06": 12.1, "DD-r²SCAN": 11.7, "r²SCAN": 11.8}, "slopes_of_the_formation_energy": {"meV_per_%_of_biaxial_strain": {"(0 0 1)": {"HSE06": -197, "DD-r²SCAN": -200, "r²SCAN": -192}}, "meV_per_%_of_strain_under_uniaxial_stress": {"[1 0 0]": {"HSE06": -15, "DD-r²SCAN": -12, "r²SCAN": -14}, "[1 1 0], [0 1 0]": {"HSE06": -93, "DD-r²SCAN": -95, "r²SCAN": -90}}}}, {"charge": -1, "net_spin_μB": 0, "structure_in_HSE06": {"point_group_within_0.1_Å": "m", "in_words": "One P has 4 Ga at 2.22 to 2.30 Å, and lies 0.26 Å from a site of N, which in the perfect crystal has 4 neighbours at a mean 1.95 Å. A site of N, which in the perfect crystal has 4 neighbours at a mean 1.95 Å, is empty, with 4 Ga at 1.73 to 1.92 Å from its middle. The host's other largest moves are Ga by 0.59 Å.", "nearest_atoms_Å": ["P 0.00 0.87 1.18", "Ga 0.00 0.87 -1.12", "Ga -1.33 -1.89 -0.45", "Ga 1.33 -1.89 -0.45", "Ga 0.00 -0.67 -3.09", "Ga 0.00 -1.12 2.15", "Ga 1.74 1.96 2.07", "Ga -1.74 1.96 2.07"]}, "Bader_charges_and_volumes_in_HSE06": "P -1.13 e and 21.3 Å³", "elastic_dipole_eV": {"HSE06": [5.5, 20.6, 21.5, -8.8, 0.0, 0.0], "DD-r²SCAN": [5.5, 21.1, 22.0, -9.1, 0.0, 0.0], "r²SCAN": [5.0, 19.6, 20.8, -8.6, 0.0, 0.0]}, "relaxation_volume_Å3": {"HSE06": 12.8, "DD-r²SCAN": 12.4, "r²SCAN": 12.4}, "relaxation_volume_with_the_Fermi_level_at_the_conduction_band_Å3": {"HSE06": 6.6, "DD-r²SCAN": 6.4, "r²SCAN": 6.7}, "slopes_of_the_formation_energy": {"meV_per_%_of_biaxial_strain": {"(0 0 1)": {"HSE06": -158, "DD-r²SCAN": -159, "r²SCAN": -149}}, "meV_per_%_of_strain_under_uniaxial_stress": {"[1 0 0]": {"HSE06": 46, "DD-r²SCAN": 50, "r²SCAN": 46}, "[1 1 0], [0 1 0]": {"HSE06": -103, "DD-r²SCAN": -106, "r²SCAN": -98}}}}], "levels": [{"transition": "(+1/0)", "notes": ["These charges' lowest forms are different centres, on unlike sites, along unlike axes or with their parts exchanged. So this level and its shifts hold only if the defect can move from one to the other."], "above_the_valence_band_eV": {"HSE06": 2.77, "DD-r²SCAN": 2.94, "r²SCAN": 2.12}, "growth_of_its_distance_from_the_valence_band_meV_per_GPa": {"HSE06": -8, "DD-r²SCAN": -8, "r²SCAN": -9}, "growth_of_its_distance_from_the_conduction_band_meV_per_GPa": {"HSE06": 47, "DD-r²SCAN": 46, "r²SCAN": 45}}, {"transition": "(0/-1)", "above_the_valence_band_eV": {"HSE06": 2.88, "DD-r²SCAN": 3.17, "r²SCAN": 2.32}, "growth_of_its_distance_from_the_valence_band_meV_per_GPa": {"HSE06": 5, "DD-r²SCAN": 5, "r²SCAN": 3}, "growth_of_its_distance_from_the_conduction_band_meV_per_GPa": {"HSE06": 34, "DD-r²SCAN": 33, "r²SCAN": 32}}], "agreement_of_the_methods": "Each of the defect's volumes and slopes has 3 methods. Of the 19 that aren't close to zero, they agree on every sign, and their range is a median 4% of the largest size. They agree on the order of the charges' volumes.", "series_in_HSE06": {"hydrostatic_pressure": {"volume_change_%": [-1.5, 0.0, 1.5], "pressure_GPa": [3.09, 0.0, -2.88], "band_gap_eV": [3.341, 3.225, 3.11], "charge_+1": {"change_in_formation_energy_meV": [245, 0, -251], "the_same_at_the_conduction_band_meV": [361, 0, -366], "mean_distance_from_P_to_its_4_nearest_Ga_Å": [2.212, 2.222, 2.232], "mean_distance_from_an_empty_site_of_N_to_its_neighbours_Å": [1.952, 1.978, 2.004]}, "charge_0": {"change_in_formation_energy_meV": [222, 0, -227], "mean_distance_from_P_to_its_4_nearest_Ga_Å": [2.225, 2.234, 2.244], "mean_distance_from_an_empty_site_of_N_to_its_neighbours_Å": [1.86, 1.881, 1.901]}, "charge_-1": {"change_in_formation_energy_meV": [236, 0, -241], "mean_distance_from_P_to_its_4_nearest_Ga_Å": [2.237, 2.248, 2.258], "mean_distance_from_an_empty_site_of_N_to_its_neighbours_Å": [1.811, 1.827, 1.843]}, "(+1/0)_between_different_centres_above_the_valence_band_eV": [2.743, 2.766, 2.79], "(0/-1)_above_the_valence_band_eV": [2.899, 2.885, 2.871]}, "biaxial_strain_on_(0 0 1)": {"strain_%": [-2.0, -1.0, 0.0, 1.0, 2.0], "stress_GPa": [-9.77, -4.71, 0.0, 4.37, 8.4], "volume_change_per_unit_strain": 1.52, "band_gap_eV": [3.321, 3.282, 3.225, 3.094, 2.944], "rise_of_the_valence_top_beyond_its_mean_slope_meV": [15, 4, 0, 62, 137], "charge_+1": {"change_in_formation_energy_meV": [434, 224, 0, -180, -367], "the_same_at_the_conduction_band_meV": [530, 281, 0, -311, -648], "mean_distance_from_P_to_its_4_nearest_Ga_Å": [2.203, 2.212, 2.222, 2.232, 2.242], "mean_distance_from_an_empty_site_of_N_to_its_neighbours_Å": [1.939, 1.958, 1.978, 2.0, 2.023]}, "charge_0": {"change_in_formation_energy_meV": [332, 182, 0, -211, -448], "mean_distance_from_P_to_its_4_nearest_Ga_Å": [2.218, 2.226, 2.234, 2.243, 2.252], "mean_distance_from_an_empty_site_of_N_to_its_neighbours_Å": [1.837, 1.858, 1.881, 1.904, 1.928]}, "charge_-1": {"change_in_formation_energy_meV": [242, 140, 0, -232, -503], "mean_distance_from_P_to_its_4_nearest_Ga_Å": [2.233, 2.24, 2.248, 2.256, 2.264], "mean_distance_from_an_empty_site_of_N_to_its_neighbours_Å": [1.795, 1.811, 1.827, 1.844, 1.861]}, "(+1/0)_between_different_centres_above_the_valence_band_eV": [2.664, 2.724, 2.766, 2.735, 2.686], "(0/-1)_above_the_valence_band_eV": [2.794, 2.843, 2.885, 2.863, 2.83]}, "uniaxial_stress_along_[1 0 0]_unless_another_is_named": {"strain_%": [-1.0, 0.0, 1.0], "stress_GPa": [-3.15, 0.0, 3.02], "volume_change_per_unit_strain": 0.52, "band_gap_eV": [3.206, 3.225, 3.166], "rise_of_the_valence_top_beyond_its_mean_slope_meV": [39, 0, 36], "charge_+1": {"direction": ["[1 0 0]", null, "[1 1 0]"], "change_in_formation_energy_meV": [80, 0, -78], "the_same_at_the_conduction_band_meV": [61, 0, -137], "mean_distance_from_P_to_its_4_nearest_Ga_Å": [2.219, 2.222, 2.227], "mean_distance_from_an_empty_site_of_N_to_its_neighbours_Å": [1.974, 1.978, 1.988]}, "charge_0": {"direction": ["[1 0 0]", null, "[1 1 0]"], "change_in_formation_energy_meV": [9, 0, -98], "mean_distance_from_P_to_its_4_nearest_Ga_Å": [2.232, 2.234, 2.238], "mean_distance_from_an_empty_site_of_N_to_its_neighbours_Å": [1.872, 1.881, 1.888]}, "charge_-1": {"direction": ["[1 0 0]", null, "[1 1 0]"], "change_in_formation_energy_meV": [-90, 0, -143], "mean_distance_from_P_to_its_4_nearest_Ga_Å": [2.245, 2.248, 2.251], "mean_distance_from_an_empty_site_of_N_to_its_neighbours_Å": [1.822, 1.827, 1.833]}, "(+1/0)_between_different_centres_above_the_valence_band_eV": [2.695, 2.766, 2.746], "(0/-1)_above_the_valence_band_eV": [2.786, 2.885, 2.84]}}, "run_times": ["HSE06 relaxation and search for lower states of the perfect supercell, in the DFT code (300 atoms): 44 s on one H100.", "HSE06 relaxation and search for lower states, in the DFT code, 3 runs (299 atoms): 45 to 67 s each on one H200.", "HSE06 relaxations and searches for lower states under strain of the perfect supercell, in the DFT code, 4 runs (300 atoms): 83 to 145 s each on one H200.", "HSE06 relaxations and searches for lower states under strain, in the DFT code, 3 runs (299 atoms): 271 to 314 s each on one H200.", "DD-r²SCAN relaxation and search for lower states of the perfect supercell, in the DFT code (300 atoms): 58 s on one H200.", "DD-r²SCAN relaxation and search for lower states, in the DFT code, 3 runs (299 atoms): 61 to 87 s each on one H200.", "r²SCAN relaxation and search for lower states of the perfect supercell, in the DFT code (300 atoms): 103 s on 32 vCPUs (AMD EPYC).", "r²SCAN relaxation and search for lower states, in the DFT code, 3 runs (299 atoms): 90 to 377 s each on 32 vCPUs (AMD EPYC)."]}